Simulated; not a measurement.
{"formula": "Cs5PaSe5", "space_group": "C2", "property": "Bader charges", "method": {"name": "r²SCAN+rVV10, with Bader's analysis of the density", "program": "our DFT code", "known_error": "In our tests on over 100 crystals, our DFT code's and VASP's mean charges of an element differed by 0.01 e in the median, and by about 0.3 e at most, in perchlorates, where our DFT code's match a calculation with all the electrons."}, "notes": ["Sites are numbered by element in the order of the structure's list, and are given only where an element's atoms differ by 0.05 e or more.", "A Bader charge is not an oxidation state: in a salt it's usually smaller, and in an alloy it also counts how the atoms share the space.", "Our own script averages the atoms' charges, and gives any maximum of the density on a bond between two like atoms of a non-metal or metalloid to those atoms.", "The values leave out spin–orbit coupling.", "The remaining notes are on the crystal's structure and ground state.", "Few compounds of Pa have been made, so a missing competing phase is likelier than usual.", "The gap in r²SCAN+rVV10 is typically 20 to 30% too narrow, by our tests.", "With spin–orbit coupling a gap in r²SCAN+rVV10 is usually too narrow, so it needn't be nearer the real one than the gap without."], "caution": "The crystal's structure or ground state is in some doubt; see the notes after the results.", "values": {"mean_charges_e": {"Cs": 0.77, "Pa": 2.16, "Se": -1.2}, "charges_of_unlike_sites_e": {"Se1": -1.16, "Se2": -1.2, "Se3": -1.22}, "mean_basin_volumes_Å3": {"Cs": 40.2, "Pa": 22.4, "Se": 43.5}}, "structure": {"cell": {"a": 15.954, "b": 6.768, "c": 9.183, "beta": 110.33}, "sites": [["Cs", "2a", 0, 0, 0], ["Cs", "4c", 0.1681, 0.6276, 0.3138], ["Cs", "4c", 0.2019, 0.6679, 0.8057], ["Pa", "2b", 0, 0.1977, 0.5], ["Se", "2b", 0, 0.5973, 0.5], ["Se", "4c", 0.1304, 0.1289, 0.3755], ["Se", "4c", 0.1301, 0.1716, 0.7926]], "relaxed_in": "r²SCAN+rVV10", "starting_structure": "a guess, made by putting other elements into another crystal's structure, and relaxing or resizing it with learned potentials"}, "ground_state": {"method": "r²SCAN+rVV10", "program": "our DFT code", "energy_above_hull_meV_per_atom": 14, "magnetic_order": "none"}, "notes_on_the_results": {"notes": ["The basins leave out 5% of the cell, where the density is under 0.001 electrons per bohr³.", "The remaining notes are on the crystal's structure and ground state.", "The crystal's relaxation moved far from the starting structure."]}, "run_times": {"this_property": ["Our DFT code, r²SCAN+rVV10 single point with Bader charges (11 atoms, 100 k-points): 48 s on 16 vCPUs (Intel Xeon)."]}}